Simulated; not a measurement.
{"material": "P6/mmm BaAg₅(11-21) on Fd-3m La₂Hf₂O₇(110)", "family": "metals on semiconductors and insulators", "design": {"substrate": "La2Hf2O7", "film": "BaAg5", "fit": 1}, "method": "One abrupt interface between two stoichiometric slabs in vacuum, at 0 K, with the film strained to the substrate. Indices are on the axes of each space group's standard setting. Each crystal was relaxed beforehand in r²SCAN+rVV10 in VASP. The learned potential PET-MAD ranked its faces and endings, and with D3 chose the arrangement, and but for magnetic metals and some other magnets set the film's thinning and inner displacements and each slab's far face, which DFT holds as they are. r²SCAN+rVV10 in our DFT code (PAW, 480 eV, dipole correction) relaxed up to 6 Å on each side of the interface, and the same atoms of each slab alone, for up to three pairs of endings. The values are those of the pair with the highest work of separation less the cost of its two cuts, which is the potential's less what the bare slabs gain in DFT. Band edges are those of the unstrained bulk crystals in HSE06, plus any spin–orbit shift from r²SCAN in VASP, lined up by the atoms' potentials in each slab's middle, and followed to the interface along any field there.", "check_against_measurements": {"summary": "The barriers were compared with published measurements on 249 pairs, whatever face was measured and with a pair's two barriers related by its measured gap, and were 0.45 eV off for electrons and 0.53 for holes (root mean square), with the largest misses on wide gaps. Their differences between two substrates under one metal beat predicting none, though for electrons only narrowly without the gaps of over 5 eV, but those between two metals on one substrate didn't: they were 0.44 eV off against 0.38, though 70% of those measured at 0.2 eV or more had the right sign. The works were compared with those of 62 pairs, mostly from liquid drops on ceramics or glass and then raised by 28% (the median by which the solid metals' calculated surface energies exceed their liquids' measured surface tensions), and were 0.76 J/m² too high on average, most of all on nitrides, SiC and diamond, and their differences were worse than predicting none (1.04 against 0.54 J/m²). The dipole is unchecked. Where two metals' barriers were calculated to differ by 0.65 eV or more, the measured difference was typically a third of that, so a ranking of metals is the calculation's, and may not hold in real contacts. The 25 electron barriers that were calculated at 0.6 eV or less, with 1.5 eV or more for holes, were 0.5 eV too low on average. About a fifth of the library was added after this comparison: most of its magnets, ordered alloys and semimetals, every crystal of over 24 atoms, and those with Pr, Nd or a noble gas. Eleven electron barriers with those metals, seven of them Cr's, were then 0.77 eV off, or 0.43 without Cr on BN, which was 2.2 eV too low. Three more were stopped unfinished.", "properties": {"electron barrier": {"bar": "missed, with an error in a change of substrate of 0.63 eV, against a bar of 0.40 and 1.31 for predicting no change", "least_change_taken_as_resolved": "0.65 eV"}, "hole barrier": {"bar": "missed, with an error in a change of substrate of 0.80 eV, against a bar of 0.40 and 1.71 for predicting no change", "least_change_taken_as_resolved": "0.8 eV"}}, "failed": {"a barrier's change between two metals on one substrate": "an error of 0.44 eV, against a bar of 0.40 and 0.38 for predicting no change", "work of separation": "an error in a change of 1.04 J/m², against a bar of 0.45 and 0.54 for predicting no change"}}, "known_limit": "Against measurements of liquid metals on crystals with a gap, this method's works of separation did worse than predicting no change. They are those of ideal, clean faces, and can be many times the measured ones, above all on diamond, SiC and nitrides. Our DFT code often warns that a k-mesh, which is shifted off Γ, lacks the crystal's symmetry. For 107 bulk crystals with that warning, the HSE06 gaps were within 0.1 eV of VASP's. Its effect on the slabs is untested.", "warnings": ["Nothing tests how far the two crystals would react in time, or whether this interface could be grown. Other faces, endings or oxygen contents can give very different values."], "caution": "Some of these results are doubtful; see the notes after them.", "substrate": {"formula": "La2Hf2O7", "space_group": "Fd-3m", "lattice_lengths_A": [10.736, 10.736, 10.736], "face": "(110)", "cells_in_the_ending": 1, "outer_planes_before_relaxing": "O₂, LaHf at 0.3 Å, O₂ at 0.7 Å, La₂Hf₂O₆ at 2.2 Å (the cut goes through a plane of O₄, and leaves it partly filled, with O₂)", "on_the_relaxed_bare_face": "each element's outermost atom lies at a depth of 0.0 Å for O, 0.2 Å for La and 0.3 Å for Hf", "hse06_gap_eV": 5.9, "r2scan_rvv10_gap_without_spin_orbit_coupling_eV": 4.76, "spin_orbit_coupling_included": true, "bare_ionisation_energy_eV": 6.66, "bare_electron_affinity_eV": 0.76}, "film": {"formula": "BaAg5", "space_group": "P6/mmm", "lattice_lengths_A": [5.825, 5.825, 4.541], "face": "(11-21)", "cells_in_the_ending": 1, "outer_planes_before_relaxing": "BaAg₄, Ag at 1.2 Å, BaAg₄ at 2.5 Å", "on_the_relaxed_bare_face": "each element's outermost atom lies at a depth of 0.0 Å for Ba and 0.1 Å for Ag", "note": "The lattice lengths are the unstrained crystal's, and the bare levels the strained film's.", "bare_work_function_eV": 3.33}, "fit": "3 cells of BaAg₅(11-21) on 2 of La₂Hf₂O₇(110), with [1-213] along [1-10], in 163.0 Å² and 310 atoms; the film is strained by +4.5% and −4.4% in the plane and +0.5% along its normal", "values": {"electron_barrier_eV": 1.86, "hole_barrier_eV": 4.04, "work_of_separation_J_per_m2": 0.7, "shortest_distance_across_A": 2.42, "interface_dipole_eV": 0.71}, "standard_errors": {}, "definitions": {"electron_barrier_eV": "The substrate's conduction edge less the Fermi level.", "hole_barrier_eV": "The Fermi level less the substrate's valence edge.", "work_of_separation_J_per_m2": "The energy to part the interface into two relaxed slabs, with the film still strained.", "shortest_distance_across_A": "The shortest distance between an atom of the substrate and one of the film.", "interface_dipole_eV": "How far joining raises the film's levels against the substrate's, from where a common vacuum level puts them."}, "search": ["the learned potential PET-MAD, with D3's dispersion, relaxed 32 placings of 2 pairs of endings, and has a work of separation of 0.71 J/m² for this one", "La₂Hf₂O₇ ends, before relaxing and in one cell of its face, in O₂, LaHf at 0.3 Å, O₂ at 0.7 Å, La₂Hf₂O₆ at 2.2 Å (the cut goes through a plane of O₄, and leaves it partly filled, with O₂)", "BaAg₅ ends, before relaxing and in one cell of its face, in BaAg₄, Ag at 1.2 Å, BaAg₄ at 2.5 Å"], "other_endings": ["in the same DFT with BaAg₅ ending in Ag, BaAg₄ at 1.2 Å, Ag at 2.5 Å, which ranks 0.07 J/m² behind: electron barrier 1.73 eV, hole barrier 4.17 eV, dipole +0.85 eV and work of separation 0.63 J/m², with a bare work function of 3.34 eV for BaAg₅ and Ag–O nearest across (its joined cell's furthest atom, of Ba, moved 1.53 Å; less sure, for a rearranged joined cell)"], "bonding": "shortest distance across 2.42 Å (Ag–O, the film's atom first); contacts within 1.17 times their covalent radii and 0.7 Å of both atoms' shortest: Ag–O 0.6 per nm² at 2.42 Å, Ba–O 4.3 per nm² at 2.55–3.19 Å, Ag–Hf 1.8 per nm² at 2.87–3.40 Å, Ag–La 4.9 per nm² at 2.97–4.06 Å", "structure": {"cell_A": [[7.592, 0.0, 0.0], [0.0, 21.473, 0.0], [0.0, 0.0, 46.08]], "symbols": "O O La Hf O O La La Hf Hf O O O O O O O O O O La La Hf Hf O O O O La La Hf Hf O O O O O O O O O O La La Hf Hf O O O O La La Hf Hf O O O O O O O O O O La La Hf Hf O O O O La La Hf Hf O O O O O O O O O O La La Hf Hf O O O O La La Hf Hf O O O O O O O O La Hf O O O O La Hf O O La La Hf Hf O O O O O O O O O O La La Hf Hf O O O O La La Hf Hf O O O O O O O O O O La La Hf Hf O O O O La La Hf Hf O O O O O O O O O O La La Hf Hf O O O O La La Hf Hf O O O O O O O O O O La La Hf Hf O O O O La La Hf Hf O O O O O O O O La Hf O O Ag Ba Ag Ag Ag Ag Ag Ba Ag Ag Ag Ag Ag Ba Ag Ag Ag Ag Ag Ba Ag Ag Ag Ag Ag Ba Ag Ag Ag Ag Ag Ba Ag Ag Ag Ag Ag Ba Ag Ag Ag Ag Ag Ba Ag Ag Ag Ag Ag Ba Ag Ag Ag Ag Ag Ba Ag Ag Ag Ag Ag Ba Ag Ag Ag Ag Ag Ba Ag Ag Ag Ag Ag Ba Ag Ag Ag Ag Ag Ba Ag Ag Ag Ag Ag Ba Ag Ag Ag Ag", "substrate_atoms": 220, "positions_from_the_learned_potential_A": [[5.9, 8.11, 6.99], [1.69, 8.11, 6.98], [3.79, 9.57, 7.19], [7.59, 9.23, 7.32], [1.48, 0.01, 7.54], [6.12, 0.01, 7.54], [1.92, 6.7, 8.95], [5.67, 6.7, 8.95], [1.8, 1.2, 9.14], [5.79, 1.2, 9.14], [3.79, 8.3, 9.01], [0.0, 5.51, 9.09], [0.0, 2.12, 9.07], [3.8, 0.72, 8.82], [0.0, 8.55, 9.14], [3.8, 5.18, 9.06], [1.58, 10.7, 10.64], [2.26, 2.7, 10.51], [5.34, 2.7, 10.5], [6.01, 10.7, 10.65], [7.59, 4.04, 10.81], [3.8, 9.26, 11.05], [7.59, 9.32, 11.03], [3.79, 4.1, 10.83], [6.01, 8.07, 11.32], [5.35, 5.36, 11.33], [2.24, 5.36, 11.33], [1.58, 8.07, 11.32], [5.69, 1.34, 12.85], [1.9, 1.34, 12.85], [5.69, 6.71, 12.85], [1.9, 6.71, 12.85], [7.59, 2.68, 12.85], [3.8, 10.74, 12.85], [3.8, 7.57, 12.85], [0.0, 5.85, 12.85], [3.8, 3.16, 12.85], [0.0, 10.26, 12.85], [5.35, 5.37, 14.41], [6.03, 8.05, 14.41], [1.56, 8.05, 14.41], [2.24, 5.37, 14.41], [3.8, 9.39, 14.75], [0.0, 4.03, 14.75], [3.8, 4.03, 14.75], [0.0, 9.39, 14.75], [2.24, 2.68, 15.09], [1.56, 10.74, 15.09], [6.03, 10.74, 15.09], [5.35, 2.68, 15.09], [1.9, 6.71, 16.65], [5.69, 6.71, 16.65], [1.9, 1.34, 16.65], [5.69, 1.34, 16.65], [3.8, 8.05, 16.65], [0.0, 5.37, 16.65], [0.0, 2.2, 16.65], [3.8, 0.48, 16.65], [0.0, 8.53, 16.65], [3.8, 4.89, 16.65], [1.56, 0.0, 18.21], [2.24, 2.68, 18.21], [5.35, 2.68, 18.21], [6.03, 0.0, 18.21], [0.0, 4.03, 18.55], [3.8, 9.39, 18.55], [0.0, 9.39, 18.55], [3.8, 4.03, 18.55], [6.03, 8.05, 18.89], [5.35, 5.37, 18.89], [2.24, 5.37, 18.89], [1.56, 8.05, 18.89], [5.68, 1.37, 20.39], [1.93, 1.38, 20.39], [5.71, 6.68, 20.39], [1.89, 6.68, 20.41], [0.01, 2.71, 20.49], [3.8, 21.43, 20.5], [3.8, 7.57, 20.44], [0.01, 5.88, 20.43], [3.8, 3.18, 20.46], [0.02, 10.3, 20.44], [5.38, 5.37, 21.94], [6.02, 8.1, 21.91], [1.57, 8.1, 21.93], [2.24, 5.38, 21.98], [3.76, 9.27, 22.21], [0.04, 4.04, 22.48], [3.82, 4.1, 22.43], [0.0, 9.36, 22.23], [2.26, 2.74, 22.72], [1.62, 21.45, 22.67], [5.99, 21.46, 22.69], [5.43, 2.78, 22.71], [1.98, 6.61, 24.25], [5.68, 6.73, 24.03], [1.88, 1.27, 24.1], [5.82, 1.33, 24.07], [3.81, 8.23, 24.23], [7.57, 5.38, 24.43], [0.07, 2.19, 24.23], [3.86, 1.03, 24.55], [7.58, 8.48, 24.1], [3.85, 5.13, 24.2], [1.66, 0.02, 25.68], [6.15, 0.22, 25.74], [3.55, 9.55, 26.13], [7.54, 8.99, 25.99], [6.18, 7.5, 26.25], [1.73, 7.96, 26.18], [5.9, 18.84, 6.99], [1.69, 18.85, 6.98], [3.79, 20.31, 7.19], [7.59, 19.97, 7.32], [1.48, 10.75, 7.54], [6.12, 10.75, 7.54], [1.92, 17.43, 8.95], [5.67, 17.43, 8.95], [1.8, 11.94, 9.14], [5.79, 11.94, 9.14], [3.79, 19.04, 9.01], [0.0, 16.24, 9.09], [0.0, 12.86, 9.07], [3.8, 11.46, 8.82], [0.0, 19.28, 9.14], [3.8, 15.92, 9.06], [1.58, 21.44, 10.64], [2.26, 13.44, 10.51], [5.34, 13.44, 10.5], [6.01, 21.44, 10.65], [7.59, 14.78, 10.81], [3.8, 19.99, 11.05], [7.59, 20.06, 11.03], [3.79, 14.83, 10.83], [6.01, 18.81, 11.32], [5.35, 16.1, 11.33], [2.24, 16.1, 11.33], [1.58, 18.81, 11.32], [5.69, 12.08, 12.85], [1.9, 12.08, 12.85], [5.69, 17.45, 12.85], [1.9, 17.45, 12.85], [7.59, 13.42, 12.85], [3.8, 21.47, 12.85], [3.8, 18.31, 12.85], [0.0, 16.59, 12.85], [3.8, 13.9, 12.85], [0.0, 20.99, 12.85], [5.35, 16.1, 14.41], [6.03, 18.79, 14.41], [1.56, 18.79, 14.41], [2.24, 16.1, 14.41], [3.8, 20.13, 14.75], [0.0, 14.76, 14.75], [3.8, 14.76, 14.75], [0.0, 20.13, 14.75], [2.24, 13.42, 15.09], [1.56, 21.47, 15.09], [6.03, 21.47, 15.09], [5.35, 13.42, 15.09], [1.9, 17.45, 16.65], [5.69, 17.45, 16.65], [1.9, 12.08, 16.65], [5.69, 12.08, 16.65], [3.8, 18.79, 16.65], [0.0, 16.1, 16.65], [0.0, 12.94, 16.65], [3.8, 11.22, 16.65], [0.0, 19.27, 16.65], [3.8, 15.62, 16.65], [1.56, 10.74, 18.21], [2.24, 13.42, 18.21], [5.35, 13.42, 18.21], [6.03, 10.74, 18.21], [0.0, 14.76, 18.55], [3.8, 20.13, 18.55], [0.0, 20.13, 18.55], [3.8, 14.76, 18.55], [6.03, 18.79, 18.89], [5.35, 16.1, 18.89], [2.24, 16.1, 18.89], [1.56, 18.79, 18.89], [5.64, 12.22, 20.44], [1.89, 12.16, 20.37], [5.7, 17.4, 20.45], [1.89, 17.4, 20.43], [7.59, 13.49, 20.55], [3.78, 10.78, 20.44], [3.8, 18.28, 20.47], [7.58, 16.58, 20.46], [3.78, 13.9, 20.53], [7.57, 21.05, 20.45], [5.38, 16.08, 22.01], [6.0, 18.78, 22.05], [1.53, 18.87, 21.83], [2.24, 16.04, 21.92], [3.68, 19.88, 22.3], [0.06, 14.97, 22.52], [3.79, 14.88, 22.58], [7.58, 20.07, 22.25], [2.19, 13.56, 23.08], [1.52, 10.77, 22.72], [5.96, 10.71, 22.64], [5.31, 13.43, 22.92], [1.98, 17.34, 25.08], [5.68, 17.55, 24.41], [1.74, 11.97, 24.25], [5.69, 11.87, 24.17], [3.67, 19.05, 24.51], [0.06, 16.36, 24.33], [7.47, 12.73, 24.67], [3.72, 11.45, 24.58], [0.11, 19.35, 24.19], [3.82, 16.01, 24.29], [1.37, 10.65, 25.87], [6.06, 10.5, 25.74], [4.03, 20.66, 26.2], [0.05, 20.26, 25.91], [5.93, 19.12, 26.37], [1.2, 18.85, 26.78], [0.1, 18.09, 39.1], [2.59, 15.82, 38.52], [7.53, 13.5, 38.23], [5.03, 18.35, 38.28], [2.41, 12.2, 38.18], [6.31, 15.92, 38.18], [4.91, 13.64, 37.06], [7.38, 18.49, 35.8], [4.82, 16.07, 35.79], [2.34, 13.77, 35.81], [7.4, 14.91, 35.79], [3.61, 18.5, 35.8], [2.22, 16.23, 34.6], [4.69, 13.93, 33.36], [2.17, 18.7, 33.36], [7.2, 16.32, 33.36], [4.69, 17.51, 33.36], [0.89, 13.93, 33.36], [7.13, 18.77, 32.16], [2.05, 16.4, 30.94], [7.02, 14.0, 30.84], [4.52, 18.94, 30.96], [2.02, 12.99, 30.88], [5.7, 16.41, 30.96], [4.42, 14.28, 29.66], [7.28, 12.13, 27.5], [4.12, 16.45, 28.0], [1.86, 14.76, 28.11], [6.75, 15.3, 28.38], [3.11, 12.25, 28.4], [0.1, 3.77, 39.1], [2.59, 1.5, 38.52], [7.53, 20.66, 38.23], [5.03, 4.03, 38.28], [2.41, 19.36, 38.18], [6.31, 1.61, 38.18], [4.91, 20.79, 37.06], [7.38, 4.17, 35.8], [4.82, 1.76, 35.79], [2.34, 20.92, 35.81], [7.4, 0.59, 35.79], [3.61, 4.18, 35.8], [2.22, 1.92, 34.6], [4.69, 21.09, 33.36], [2.17, 4.38, 33.36], [7.2, 2.01, 33.36], [4.69, 3.19, 33.36], [0.89, 21.09, 33.36], [7.13, 4.46, 32.18], [1.83, 2.37, 30.69], [6.98, 21.18, 30.85], [4.72, 4.7, 30.71], [1.96, 20.07, 30.98], [5.72, 2.15, 30.91], [4.23, 21.39, 29.61], [6.93, 18.42, 28.59], [4.37, 2.53, 28.47], [1.54, 21.38, 28.6], [6.61, 0.92, 28.41], [3.0, 18.86, 28.64], [0.1, 10.93, 39.1], [2.59, 8.66, 38.52], [7.53, 6.35, 38.23], [5.03, 11.19, 38.28], [2.41, 5.05, 38.18], [6.31, 8.77, 38.18], [4.91, 6.48, 37.06], [7.38, 11.33, 35.8], [4.82, 8.92, 35.79], [2.34, 6.61, 35.81], [7.4, 7.75, 35.79], [3.61, 11.34, 35.8], [2.22, 9.08, 34.6], [4.69, 6.77, 33.36], [2.17, 11.54, 33.36], [7.2, 9.16, 33.36], [4.69, 10.35, 33.36], [0.89, 6.77, 33.36], [7.18, 11.63, 32.14], [1.93, 9.45, 30.88], [7.03, 6.74, 30.75], [4.64, 11.85, 30.92], [2.08, 5.87, 30.92], [5.73, 9.24, 31.14], [4.35, 7.27, 29.62], [6.76, 5.28, 27.34], [4.57, 10.03, 28.86], [1.7, 7.27, 28.49], [6.93, 8.67, 28.79], [3.11, 4.92, 28.42]], "relaxed_positions_A": [[5.9, 8.11, 6.99], [1.69, 8.11, 6.98], [3.79, 9.57, 7.19], [7.59, 9.23, 7.32], [1.48, 0.01, 7.54], [6.12, 0.01, 7.54], [1.92, 6.7, 8.95], [5.67, 6.7, 8.95], [1.8, 1.2, 9.14], [5.79, 1.2, 9.14], [3.79, 8.3, 9.01], [0.0, 5.51, 9.09], [0.0, 2.12, 9.07], [3.8, 0.72, 8.82], [0.0, 8.55, 9.14], [3.8, 5.18, 9.06], [1.58, 10.7, 10.64], [2.26, 2.7, 10.51], [5.34, 2.7, 10.5], [6.01, 10.7, 10.65], [7.59, 4.04, 10.81], [3.8, 9.26, 11.05], [7.59, 9.32, 11.03], [3.79, 4.1, 10.83], [6.01, 8.07, 11.32], [5.35, 5.36, 11.33], [2.24, 5.36, 11.33], [1.58, 8.07, 11.32], [5.69, 1.34, 12.85], [1.9, 1.34, 12.85], [5.69, 6.71, 12.85], [1.9, 6.71, 12.85], [7.59, 2.68, 12.85], [3.8, 10.74, 12.85], [3.8, 7.57, 12.85], [0.0, 5.85, 12.85], [3.8, 3.16, 12.85], [0.0, 10.26, 12.85], [5.35, 5.37, 14.41], [6.03, 8.05, 14.41], [1.56, 8.05, 14.41], [2.24, 5.37, 14.41], [3.8, 9.39, 14.75], [0.0, 4.03, 14.75], [3.8, 4.03, 14.75], [0.0, 9.39, 14.75], [2.24, 2.68, 15.09], [1.56, 10.74, 15.09], [6.03, 10.74, 15.09], [5.35, 2.68, 15.09], [1.9, 6.71, 16.65], [5.69, 6.71, 16.65], [1.9, 1.34, 16.65], [5.69, 1.34, 16.65], [3.8, 8.05, 16.65], [0.0, 5.37, 16.65], [0.0, 2.2, 16.65], [3.8, 0.48, 16.65], [0.0, 8.53, 16.65], [3.8, 4.89, 16.65], [1.56, 0.0, 18.21], [2.24, 2.68, 18.21], [5.35, 2.68, 18.21], [6.03, 0.0, 18.21], [0.0, 4.03, 18.55], [3.8, 9.39, 18.55], [0.0, 9.39, 18.55], [3.8, 4.03, 18.55], [6.03, 8.05, 18.89], [5.35, 5.37, 18.89], [2.24, 5.37, 18.89], [1.56, 8.05, 18.89], [5.68, 1.37, 20.42], [1.93, 1.38, 20.42], [5.7, 6.68, 20.4], [1.89, 6.68, 20.42], [0.01, 2.71, 20.48], [3.79, 21.43, 20.49], [3.79, 7.58, 20.43], [0.0, 5.88, 20.41], [3.8, 3.18, 20.45], [0.02, 10.3, 20.44], [5.37, 5.37, 21.94], [6.02, 8.08, 21.92], [1.57, 8.09, 21.94], [2.24, 5.37, 21.97], [3.76, 9.28, 22.23], [0.04, 4.04, 22.49], [3.81, 4.1, 22.43], [-0.0, 9.35, 22.24], [2.26, 2.73, 22.7], [1.61, 21.46, 22.66], [5.99, 21.46, 22.67], [5.42, 2.76, 22.68], [1.97, 6.62, 24.26], [5.69, 6.72, 24.07], [1.87, 1.28, 24.1], [5.81, 1.33, 24.07], [3.81, 8.22, 24.23], [7.58, 5.38, 24.38], [0.06, 2.19, 24.22], [3.85, 1.0, 24.5], [7.57, 8.49, 24.11], [3.84, 5.12, 24.2], [1.65, 0.02, 25.67], [6.14, 0.22, 25.74], [3.54, 9.55, 26.14], [7.54, 9.01, 26.01], [6.18, 7.52, 26.27], [1.72, 7.97, 26.19], [5.9, 18.84, 6.99], [1.69, 18.85, 6.98], [3.79, 20.31, 7.19], [7.59, 19.97, 7.32], [1.48, 10.75, 7.54], [6.12, 10.75, 7.54], [1.92, 17.43, 8.95], [5.67, 17.43, 8.95], [1.8, 11.94, 9.14], [5.79, 11.94, 9.14], [3.79, 19.04, 9.01], [0.0, 16.24, 9.09], [0.0, 12.86, 9.07], [3.8, 11.46, 8.82], [0.0, 19.28, 9.14], [3.8, 15.92, 9.06], [1.58, 21.44, 10.64], [2.26, 13.44, 10.51], [5.34, 13.44, 10.5], [6.01, 21.44, 10.65], [7.59, 14.78, 10.81], [3.8, 19.99, 11.05], [7.59, 20.06, 11.03], [3.79, 14.83, 10.83], [6.01, 18.81, 11.32], [5.35, 16.1, 11.33], [2.24, 16.1, 11.33], [1.58, 18.81, 11.32], [5.69, 12.08, 12.85], [1.9, 12.08, 12.85], [5.69, 17.45, 12.85], [1.9, 17.45, 12.85], [7.59, 13.42, 12.85], [3.8, 21.47, 12.85], [3.8, 18.31, 12.85], [0.0, 16.59, 12.85], [3.8, 13.9, 12.85], [0.0, 20.99, 12.85], [5.35, 16.1, 14.41], [6.03, 18.79, 14.41], [1.56, 18.79, 14.41], [2.24, 16.1, 14.41], [3.8, 20.13, 14.75], [0.0, 14.76, 14.75], [3.8, 14.76, 14.75], [0.0, 20.13, 14.75], [2.24, 13.42, 15.09], [1.56, 21.47, 15.09], [6.03, 21.47, 15.09], [5.35, 13.42, 15.09], [1.9, 17.45, 16.65], [5.69, 17.45, 16.65], [1.9, 12.08, 16.65], [5.69, 12.08, 16.65], [3.8, 18.79, 16.65], [0.0, 16.1, 16.65], [0.0, 12.94, 16.65], [3.8, 11.22, 16.65], [0.0, 19.27, 16.65], [3.8, 15.62, 16.65], [1.56, 10.74, 18.21], [2.24, 13.42, 18.21], [5.35, 13.42, 18.21], [6.03, 10.74, 18.21], [0.0, 14.76, 18.55], [3.8, 20.13, 18.55], [0.0, 20.13, 18.55], [3.8, 14.76, 18.55], [6.03, 18.79, 18.89], [5.35, 16.1, 18.89], [2.24, 16.1, 18.89], [1.56, 18.79, 18.89], [5.64, 12.22, 20.48], [1.9, 12.17, 20.42], [5.7, 17.4, 20.46], [1.89, 17.4, 20.45], [7.59, 13.5, 20.54], [3.78, 10.78, 20.44], [3.8, 18.27, 20.46], [7.58, 16.59, 20.44], [3.78, 13.89, 20.51], [7.57, 21.04, 20.44], [5.38, 16.07, 22.01], [6.0, 18.78, 22.04], [1.52, 18.86, 21.84], [2.25, 16.02, 21.91], [3.68, 19.88, 22.31], [0.05, 14.93, 22.56], [3.79, 14.88, 22.59], [7.57, 20.07, 22.26], [2.2, 13.52, 23.0], [1.53, 10.76, 22.7], [5.97, 10.7, 22.65], [5.31, 13.42, 22.87], [1.99, 17.31, 25.14], [5.69, 17.56, 24.45], [1.74, 11.96, 24.23], [5.7, 11.88, 24.17], [3.67, 19.03, 24.49], [0.07, 16.38, 24.31], [7.49, 12.77, 24.55], [3.72, 11.42, 24.51], [0.07, 19.39, 24.2], [3.84, 15.98, 24.31], [1.36, 10.67, 25.84], [6.07, 10.53, 25.73], [4.02, 20.66, 26.21], [0.04, 20.27, 25.94], [5.93, 19.11, 26.39], [1.19, 18.82, 26.76], [0.13, 18.09, 39.13], [2.62, 15.82, 38.54], [7.56, 13.5, 38.26], [5.06, 18.35, 38.31], [2.44, 12.21, 38.2], [6.33, 15.93, 38.21], [4.93, 13.64, 37.09], [7.41, 18.49, 35.83], [4.85, 16.07, 35.82], [2.37, 13.77, 35.83], [7.42, 14.91, 35.81], [3.64, 18.5, 35.83], [2.25, 16.23, 34.63], [4.72, 13.93, 33.39], [2.2, 18.7, 33.38], [7.23, 16.32, 33.38], [4.71, 17.51, 33.39], [0.91, 13.93, 33.39], [7.17, 18.76, 32.18], [2.08, 16.39, 30.94], [7.04, 13.99, 30.86], [4.57, 18.94, 30.99], [2.04, 12.98, 30.91], [5.73, 16.4, 31.01], [4.45, 14.26, 29.69], [7.26, 12.12, 27.6], [4.14, 16.42, 28.03], [1.9, 14.71, 28.12], [6.78, 15.29, 28.43], [3.14, 12.22, 28.45], [0.13, 3.78, 39.13], [2.62, 1.5, 38.54], [7.56, 20.66, 38.26], [5.06, 4.03, 38.31], [2.44, 19.36, 38.2], [6.33, 1.61, 38.21], [4.93, 20.8, 37.09], [7.41, 4.17, 35.83], [4.85, 1.76, 35.82], [2.37, 20.92, 35.83], [7.42, 0.59, 35.81], [3.64, 4.18, 35.83], [2.25, 1.92, 34.63], [4.72, 21.09, 33.39], [2.2, 4.39, 33.38], [7.23, 2.01, 33.38], [4.71, 3.19, 33.39], [0.91, 21.09, 33.39], [7.17, 4.45, 32.19], [1.85, 2.34, 30.68], [6.99, 21.15, 30.86], [4.74, 4.67, 30.75], [1.99, 20.05, 31.01], [5.74, 2.12, 30.94], [4.24, 21.38, 29.63], [6.95, 18.42, 28.62], [4.4, 2.52, 28.48], [1.56, 21.31, 28.6], [6.64, 0.88, 28.44], [3.05, 18.84, 28.68], [0.13, 10.93, 39.13], [2.62, 8.66, 38.54], [7.56, 6.35, 38.26], [5.06, 11.19, 38.31], [2.44, 5.05, 38.2], [6.33, 8.77, 38.21], [4.93, 6.48, 37.09], [7.41, 11.33, 35.83], [4.85, 8.92, 35.82], [2.37, 6.61, 35.83], [7.42, 7.75, 35.81], [3.64, 11.34, 35.83], [2.25, 9.08, 34.63], [4.72, 6.77, 33.39], [2.2, 11.54, 33.38], [7.23, 9.16, 33.38], [4.71, 10.35, 33.39], [0.91, 6.77, 33.39], [7.2, 11.62, 32.18], [1.93, 9.46, 30.88], [7.05, 6.75, 30.78], [4.66, 11.83, 30.94], [2.1, 5.84, 30.93], [5.76, 9.22, 31.17], [4.37, 7.25, 29.65], [6.72, 5.32, 27.45], [4.57, 9.99, 28.89], [1.72, 7.25, 28.51], [6.95, 8.67, 28.81], [3.14, 4.92, 28.46]], "largest_force_eV_per_A": 0.078}, "notes_on_the_results": {"warnings": ["La₂Hf₂O₇'s bare levels, and so the dipole, are those of its partly filled plane, and may be far from a real surface's. So may the line-up, where the crystals hardly bond.", "The joined cell has rearranged, moving an atom of Ba in BaAg₅ by 1.2 Å, and another search could end elsewhere."]}, "run_times": ["structure search with the learned potential PET-MAD and D3 (310 atoms): 1,226 s on 16 vCPUs (AMD EPYC).", "r²SCAN+rVV10 potentials and edges of a bulk crystal in our DFT code (22 atoms): 9 s on 16 vCPUs (AMD EPYC).", "HSE06 band edges of a bulk crystal in our DFT code (22 atoms): 20 s on 60 vCPUs (AMD EPYC).", "r²SCAN+rVV10 relaxation of a slab in our DFT code, 2 runs (310 atoms): 1,640 to 1,679 s each on 60 vCPUs (AMD EPYC, Intel Xeon).", "r²SCAN+rVV10 single point of a slab in our DFT code, 2 runs (310 atoms): 636 to 762 s each on 60 vCPUs (AMD EPYC, Intel Xeon).", "r²SCAN+rVV10 relaxation of a slab in our DFT code, 3 runs (90 to 220 atoms): 144 to 687 s each on 16 vCPUs (AMD EPYC, Intel Xeon).", "r²SCAN+rVV10 single point of a slab in our DFT code, 3 runs (90 to 220 atoms): 138 to 504 s each on 16 vCPUs (AMD EPYC, Intel Xeon).", "r²SCAN+rVV10 relaxation of a slab in our DFT code, with no result as it stopped with an error, 4 runs: 468 to 554 s each on 16 vCPUs (AMD EPYC)."]}